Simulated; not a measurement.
{"property": "how strain changes a point defect's energies", "host": "4H-SiC", "formula": "SiC", "defect": "B on a site of Si", "symbol": "B_Si", "method": "Plane-wave PAW DFT, in a supercell of 400 sites with one k-point at Γ, Gaussian smearing of 0.01 eV and no symmetry, at 0 K and without vibrations, dispersion or spin–orbit coupling. Each charge starts from its own lowest site, structure and spin, which a search of many sites, rebonded shapes and random moves had found in r²SCAN and HSE06, without strain and with an older build. HSE06 relaxed the atoms to 0.005 eV/Å without strain, and to 0.01 at each strain of the series. DD-r²SCAN, r²SCAN and HSEsol each moved the atoms again, without strain. Each method has its own lattice and elastic constants, and its cutoff's middle is 390 eV in HSE06, 450 eV in DD-r²SCAN, 450 eV in r²SCAN and 570 eV in HSEsol. DD-r²SCAN is a dielectric-dependent global hybrid on r²SCAN, whose 15.1% of exact exchange is the inverse of r²SCAN's optical permittivity. G₀W₀ gives only the slope of the host's gap, on r²SCAN's orbitals and lattice and among 6×6×2 k-points. Each relaxed cell was searched for lower electronic states, with an open shell's net spin held. A strained one starts from the unstrained structure and magnetic order, so another form may come lower under strain. Dipoles come from the stress less the perfect supercell's, averaged over the defect's own symmetry. Charged formation energies have Kumagai and Oba's correction, with r²SCAN's static permittivity and its slope in the strain. Their dipoles take the band edge's own slope, in place of the program's estimated offset.", "known_error": "Against measurements, and as a share of their mean size, HSE06 missed the volumes of 12 dopants in Si, Ge, GaAs and diamond by 20% on average, the pressure shifts of 16 levels in Si, Ge, GaAs and InP by 19%, and the traceless dipoles of 6 defects in Si and diamond by 26%, with every clear sign right. Most of those levels' shifts are largely the band's own. No other host was checked, and so no oxide or nitride.", "definitions": "Strain and stress are positive in tension. The conventional cell's a lies along x and its b in the plane of x and y, and tensors are listed as xx, yy, zz, yz, xz and xy. The elastic dipole is minus the formation energy's slope in the strain, with the atoms' chemical potentials fixed. The relaxation volume is that energy's slope in the pressure, where 1 Å³ is 6.24 meV/GPa. It's the crystal's change of volume at a fixed number of sites. An atom's listed neighbours are only its nearest, and may leave out bonds that are over about a tenth longer. A charged defect's values depend on where its electrons go, and have the Fermi level tied to the valence band's top unless they name the conduction band. Where a strain splits either edge, dipoles and slopes take its mean, while the series takes the highest valence state and the lowest conduction one. Under biaxial strain the crystal is a film on the named plane with a free face, and under uniaxial stress a bar along the named direction with free sides, both by linear elasticity. Slopes are for the printed orientation under each equivalent plane or direction. The series takes at each sign the one that lowers the energy most, as if the defect could turn. Each charge is oriented and turned by itself, so the difference of two charges' printed slopes needn't be a level's. The values hold only for the printed form and its copies under the host's symmetry. Any form on an unlike site or along an unlike bond (basal instead of along c, or the reverse) wasn't strained, though it can lie close in energy and have slopes of the other sign.", "notes": ["r²SCAN has no value for the charge 0, since its spin was shared out differently.", "At a biaxial strain of -2% in HSE06, the charge 0 may have changed its form, as an atom moved 0.31 Å, its spin moved and its energy is 50 meV lower than the stresses account for."], "host_crystal": {"space_group": "P6_3mc", "a_b_c_Å": {"HSE06": [3.073, 3.073, 10.056], "DD-r²SCAN": [3.069, 3.069, 10.048], "r²SCAN": [3.078, 3.078, 10.077], "HSEsol": [3.062, 3.062, 10.021]}, "volume_per_atom_Å3": {"HSE06": 10.28, "DD-r²SCAN": 10.25, "r²SCAN": 10.33, "HSEsol": 10.17}, "bulk_modulus_GPa": {"HSE06": 233, "DD-r²SCAN": 235, "r²SCAN": 227, "HSEsol": 238}, "elastic_constants_in_HSE06_GPa": {"C11": 528, "C12": 115, "C13": 58, "C33": 577, "C44": 171, "C66": 207}, "band_gap_eV": {"HSE06": 3.15, "DD-r²SCAN": 3.51, "r²SCAN": 2.61, "HSEsol": 3.09}, "gap_under_pressure_meV_per_GPa": {"HSE06": 2.4, "DD-r²SCAN": 3.0, "r²SCAN": 2.2, "HSEsol": 2.3, "G₀W₀": 4.4}, "dipole_to_add_per_unit_charge_for_the_conduction_band_in_HSE06_eV": [-2.6, -2.6, 6.7, 0.0, 0.0, 0.0]}, "states": [{"charge": 0, "net_spin_μB": 1, "structure_in_HSE06": {"point_group_within_0.04_Å": "m", "in_words": "One B has 3 C at 1.65 to 1.66 Å, and lies 0.35 Å from a site of Si, which in the perfect crystal has 4 neighbours at a mean 1.89 Å. The largest moments, in μB, are 0.45 on C.", "nearest_atoms_Å": ["B 0.00 0.00 0.00", "C 1.41 0.51 -0.69", "C 0.00 -0.28 1.64", "C -1.41 0.51 -0.69", "C 0.00 -2.25 -0.79"]}, "Bader_charges_and_volumes_in_HSE06": "B +1.81 e and 3.4 Å³; the perfect host's C -2.87 e and 16.3 Å³; the perfect host's Si +2.87 e and 4.3 Å³", "elastic_dipole_eV": {"HSE06": [-7.4, -4.1, -7.0, 2.3, 0.0, 0.0], "DD-r²SCAN": [-7.3, -3.1, -6.9, 2.7, 0.0, 0.0], "HSEsol": [-7.5, -5.9, -7.1, 1.7, 0.0, 0.0]}, "relaxation_volume_Å3": {"HSE06": -4.2, "DD-r²SCAN": -3.9, "HSEsol": -4.6}, "slopes_of_the_formation_energy": {"meV_per_%_of_biaxial_strain": {"(0 0 1)": {"HSE06": 101, "DD-r²SCAN": 92, "HSEsol": 119}}, "meV_per_%_of_strain_under_uniaxial_stress": {"[1 0 0]": {"HSE06": 60, "DD-r²SCAN": 62, "HSEsol": 56}, "[1 1 0], [0 1 0]": {"HSE06": 30, "DD-r²SCAN": 24, "HSEsol": 42}}}}, {"charge": -1, "net_spin_μB": 0, "structure_in_HSE06": {"point_group_within_0.1_Å": "3m", "in_words": "One B has 4 C at 1.76 to 1.77 Å, and lies on a site of Si, which in the perfect crystal has 4 neighbours at a mean 1.89 Å.", "nearest_atoms_Å": ["B 0.00 0.00 0.00", "C 1.44 0.83 -0.58", "C 0.00 -1.66 -0.58", "C -1.44 0.83 -0.58", "C 0.00 0.00 1.77"]}, "Bader_charges_and_volumes_in_HSE06": "B +1.73 e and 3.4 Å³", "elastic_dipole_eV": {"HSE06": [-10.5, -10.5, -6.1, 0.0, 0.0, 0.0], "DD-r²SCAN": [-10.4, -10.4, -5.8, 0.0, 0.0, 0.0], "r²SCAN": [-10.3, -10.3, -5.7, 0.0, 0.0, 0.0], "HSEsol": [-10.7, -10.7, -6.1, 0.0, 0.0, 0.0]}, "relaxation_volume_Å3": {"HSE06": -6.2, "DD-r²SCAN": -6.0, "r²SCAN": -6.2, "HSEsol": -6.2}, "relaxation_volume_with_the_Fermi_level_at_the_conduction_band_Å3": {"HSE06": -6.6, "DD-r²SCAN": -6.5, "r²SCAN": -6.5, "HSEsol": -6.5}, "slopes_of_the_formation_energy": {"meV_per_%_of_biaxial_strain": {"(0 0 1)": {"HSE06": 199, "DD-r²SCAN": 197, "r²SCAN": 196, "HSEsol": 202}}, "meV_per_%_of_strain_under_uniaxial_stress": {"[1 0 0], [1 1 0], [0 1 0]": {"HSE06": 79, "DD-r²SCAN": 79, "r²SCAN": 79, "HSEsol": 79}}}}], "levels": [{"transition": "(0/-1)", "above_the_valence_band_eV": {"HSE06": 0.32, "DD-r²SCAN": 0.53, "HSEsol": 0.26}, "growth_of_its_distance_from_the_valence_band_meV_per_GPa": {"HSE06": -12, "DD-r²SCAN": -13, "HSEsol": -10}, "growth_of_its_distance_from_the_conduction_band_meV_per_GPa": {"HSE06": 15, "DD-r²SCAN": 16, "HSEsol": 12}}], "agreement_of_the_methods": "Each of the defect's volumes and slopes has 3 to 4 methods. Of the 10 that aren't close to zero, they agree on every sign, and their range is a median 12% of the largest size. They agree on the order of the charges' volumes.", "series_in_HSE06": {"hydrostatic_pressure": {"volume_change_%": [-1.5, 0.0, 1.5], "pressure_GPa": [3.6, 0.0, -3.38], "band_gap_eV": [3.154, 3.146, 3.137], "charge_0": {"change_in_formation_energy_meV": [-98, 0, 87], "mean_distance_from_B_to_its_3_nearest_C_Å": [1.653, 1.655, 1.66]}, "charge_-1": {"change_in_formation_energy_meV": [-139, 0, 133], "mean_distance_from_B_to_its_4_nearest_C_Å": [1.751, 1.762, 1.772]}, "(0/-1)_above_the_valence_band_eV": [0.284, 0.325, 0.371]}, "biaxial_strain_on_(0 0 1)": {"strain_%": [-2.0, -1.0, 0.0, 1.0, 2.0], "stress_GPa": [-13.71, -6.58, 0.0, 6.06, 11.62], "volume_change_per_unit_strain": 1.8, "band_gap_eV": [2.986, 3.073, 3.146, 3.145, 3.042], "rise_of_the_valence_top_beyond_its_mean_slope_meV": [14, 3, 0, 62, 158], "charge_0": {"change_in_formation_energy_meV": [-370, -123, 0, 84, 138], "mean_distance_from_B_to_its_3_nearest_C_Å": [1.721, 1.663, 1.655, 1.658, 1.662]}, "charge_-1": {"change_in_formation_energy_meV": [-439, -210, 0, 130, 214], "mean_distance_from_B_to_its_4_nearest_C_Å": [1.736, 1.749, 1.762, 1.775, 1.788]}, "(0/-1)_above_the_valence_band_eV": [0.255, 0.238, 0.325, 0.371, 0.4]}, "uniaxial_stress_along_[1 0 0]_unless_another_is_named": {"strain_%": [-1.0, 0.0, 1.0], "stress_GPa": [-5.12, 0.0, 4.87], "volume_change_per_unit_strain": 0.71, "band_gap_eV": [3.04, 3.146, 3.068], "rise_of_the_valence_top_beyond_its_mean_slope_meV": [55, 0, 50], "charge_0": {"direction": ["[1 0 0]", null, "[1 1 0]"], "change_in_formation_energy_meV": [-61, 0, 20], "mean_distance_from_B_to_its_3_nearest_C_Å": [1.649, 1.655, 1.653]}, "charge_-1": {"change_in_formation_energy_meV": [-135, 0, 28], "mean_distance_from_B_to_its_4_nearest_C_Å": [1.756, 1.762, 1.767]}, "(0/-1)_above_the_valence_band_eV": [0.25, 0.325, 0.333]}}, "run_times": ["HSE06 relaxation and search for lower states of the perfect supercell, in the DFT code (400 atoms): 36 s on one H200.", "HSE06 relaxation and search for lower states, in the DFT code, 3 runs (400 atoms): 34 to 51 s each on one H200.", "HSE06 relaxations and searches for lower states under strain of the perfect supercell, in the DFT code, 3 runs (400 atoms): 63 to 113 s each on one H200.", "HSE06 relaxations and searches for lower states under strain of the perfect supercell, in the DFT code (400 atoms): 61 s on one H100.", "HSE06 relaxations and searches for lower states under strain, in the DFT code (400 atoms): 232 s on one H100.", "HSE06 relaxations and searches for lower states under strain, in the DFT code (400 atoms): 201 s on one H200.", "DD-r²SCAN relaxation and search for lower states of the perfect supercell, in the DFT code (400 atoms): 45 s on one H100.", "DD-r²SCAN relaxation and search for lower states, in the DFT code, 2 runs (400 atoms): 40 to 45 s each on one H200.", "r²SCAN relaxation and search for lower states of the perfect supercell, in the DFT code (400 atoms): 122 s on 16 vCPUs (AMD EPYC).", "r²SCAN relaxation and search for lower states, in the DFT code, 2 runs (400 atoms): 79 to 195 s each on 16 vCPUs (AMD EPYC).", "HSEsol relaxation and search for lower states of the perfect supercell, in the DFT code (400 atoms): 53 s on one H100.", "HSEsol relaxation and search for lower states, in the DFT code, 2 runs (400 atoms): 55 to 72 s each on one H200."]}